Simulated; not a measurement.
{"property": "how strain changes a point defect's energies", "host": "rock-salt MgO", "formula": "MgO", "defect": "B on a site of Mg paired with Ti on a site of Mg", "symbol": "B_Mg–Ti_Mg", "method": "Plane-wave PAW DFT, in a supercell of 160 sites with one k-point away from Γ, Gaussian smearing of 0.01 eV and no symmetry, at 0 K and without vibrations, dispersion or spin–orbit coupling. Each charge starts from its own lowest site, structure and spin, which a search of many sites, rebonded shapes and random moves had found in r²SCAN and HSE06, without strain and with an older build. HSE06 relaxed the atoms to 0.005 eV/Å without strain, and to 0.01 at each strain of the series. DD-r²SCAN and r²SCAN each moved the atoms again, without strain. Each method has its own lattice and elastic constants, and its cutoff's middle is 510 eV in HSE06, 570 eV in DD-r²SCAN and 570 eV in r²SCAN. DD-r²SCAN is a dielectric-dependent global hybrid on r²SCAN, whose 33.3% of exact exchange is the inverse of r²SCAN's optical permittivity. G₀W₀ gives only the slope of the host's gap, on r²SCAN's orbitals and lattice and among 6×6×6 k-points. Each relaxed cell was searched for lower electronic states, with an open shell's net spin held. A strained one starts from the unstrained structure and magnetic order, so another form may come lower under strain. Dipoles come from the stress less the perfect supercell's, averaged over the defect's own symmetry. Charged formation energies have Kumagai and Oba's correction, with r²SCAN's static permittivity and its slope in the strain. Their dipoles take the band edge's own slope, in place of the program's estimated offset.", "known_error": "Against measurements, and as a share of their mean size, HSE06 missed the volumes of 12 dopants in Si, Ge, GaAs and diamond by 20% on average, the pressure shifts of 16 levels in Si, Ge, GaAs and InP by 19%, and the traceless dipoles of 6 defects in Si and diamond by 26%, with every clear sign right. Most of those levels' shifts are largely the band's own. No other host was checked, and so no oxide or nitride.", "definitions": "Strain and stress are positive in tension. The conventional cell's a lies along x and its b in the plane of x and y, and tensors are listed as xx, yy, zz, yz, xz and xy. The elastic dipole is minus the formation energy's slope in the strain, with the atoms' chemical potentials fixed. The relaxation volume is that energy's slope in the pressure, where 1 Å³ is 6.24 meV/GPa. It's the crystal's change of volume at a fixed number of sites. An atom's listed neighbours are only its nearest, and may leave out bonds that are over about a tenth longer. A charged defect's values depend on where its electrons go, and have the Fermi level tied to the valence band's top unless they name the conduction band. Where a strain splits either edge, dipoles and slopes take its mean, while the series takes the highest valence state and the lowest conduction one. Under biaxial strain the crystal is a film on the named plane with a free face, and under uniaxial stress a bar along the named direction with free sides, both by linear elasticity. Slopes are for the printed orientation under each equivalent plane or direction. The series takes at each sign the one that lowers the energy most, as if the defect could turn. Each charge is oriented and turned by itself, so the difference of two charges' printed slopes needn't be a level's.", "notes": ["By the search it can also take the charge -3, -2, -1 and 0, at which it wasn't strained.", "All the methods share a supercell and k-point that needn't have the host's symmetry. Where an unpaired electron has nearly equal orbitals to choose from, that can pick one or turn the dipole.", "In HSE06 the correction for the charge's images gives +5 Å³ of the relaxation volume of the charge +3, which is less sure for that."], "host_crystal": {"space_group": "Fm-3m", "a_b_c_Å": {"HSE06": [4.202, 4.202, 4.202], "DD-r²SCAN": [4.166, 4.166, 4.166], "r²SCAN": [4.204, 4.204, 4.204]}, "volume_per_atom_Å3": {"HSE06": 9.27, "DD-r²SCAN": 9.04, "r²SCAN": 9.29}, "bulk_modulus_GPa": {"HSE06": 167, "DD-r²SCAN": 181, "r²SCAN": 167}, "elastic_constants_in_HSE06_GPa": {"C11": 306, "C12": 97, "C44": 155}, "band_gap_eV": {"HSE06": 6.55, "DD-r²SCAN": 8.94, "r²SCAN": 5.69}, "gap_under_pressure_meV_per_GPa": {"HSE06": 64.5, "DD-r²SCAN": 64.7, "r²SCAN": 61.2, "G₀W₀": 73.0}, "dipole_to_add_per_unit_charge_for_the_conduction_band_in_HSE06_eV": [10.8, 10.8, 10.8, 0.0, 0.0, 0.0]}, "states": [{"charge": 3, "net_spin_μB": 0, "structure_in_HSE06": {"point_group_within_0.1_Å": "m", "in_words": "One Ti has 6 O at 1.89 to 2.07 Å, and lies on a site of Mg, which in the perfect crystal has 6 neighbours at a mean 2.10 Å. One B has 3 O at 1.40 Å, and lies 0.92 Å from a site of Mg, which in the perfect crystal has 6 neighbours at a mean 2.10 Å. The host's other largest moves are O by 0.36 Å, O by 0.36 Å and O by 0.33 Å.", "nearest_atoms_Å": ["Ti -1.28 0.28 1.28", "B 1.28 -0.28 -1.28", "O 0.82 -1.52 -0.82", "O 2.51 0.18 -0.81", "O 0.81 0.18 -2.51", "O -1.45 0.26 -0.61", "O 0.61 0.27 1.45", "O -1.34 2.25 1.34", "O -1.31 -1.73 1.31", "O -1.36 0.26 3.35", "O -3.35 0.26 1.36"]}, "Bader_charges_and_volumes_in_HSE06": "Ti +2.40 e and 6.7 Å³; B +2.40 e and 1.5 Å³; the perfect host's Mg +1.74 e and 4.5 Å³; the perfect host's O -1.74 e and 14.1 Å³", "elastic_dipole_eV": {"HSE06": [6.3, 8.3, 6.3, 2.0, -2.9, -2.0], "DD-r²SCAN": [6.2, 8.3, 6.2, 2.1, -3.0, -2.1], "r²SCAN": [6.7, 8.7, 6.7, 2.0, -2.8, -2.0]}, "relaxation_volume_Å3": {"HSE06": 6.7, "DD-r²SCAN": 6.1, "r²SCAN": 7.1}, "relaxation_volume_with_the_Fermi_level_at_the_conduction_band_Å3": {"HSE06": 37.7, "DD-r²SCAN": 37.2, "r²SCAN": 36.5}, "slopes_of_the_formation_energy": {"meV_per_%_of_biaxial_strain": {"(0 0 1), (1 0 0)": {"HSE06": -106, "DD-r²SCAN": -108, "r²SCAN": -113}, "(0 1 0)": {"HSE06": -73, "DD-r²SCAN": -74, "r²SCAN": -81}}, "meV_per_%_of_strain_under_uniaxial_stress": {"[1 1 0], [0 1 -1]": {"HSE06": -30, "DD-r²SCAN": -28, "r²SCAN": -32}, "[1 -1 0], [0 1 1]": {"HSE06": -72, "DD-r²SCAN": -73, "r²SCAN": -75}, "[1 0 -1]": {"HSE06": -65, "DD-r²SCAN": -66, "r²SCAN": -68}, "[1 0 1]": {"HSE06": -4, "DD-r²SCAN": -3, "r²SCAN": -9}}}}, {"charge": 2, "net_spin_μB": 1, "structure_in_HSE06": {"point_group_within_0.04_Å": "1", "in_words": "One B has 3 O at 1.40 Å, and lies 0.92 Å from a site of Mg, which in the perfect crystal has 6 neighbours at a mean 2.10 Å. One Ti has 6 O at 1.96 to 2.15 Å, and lies on a site of Mg, which in the perfect crystal has 6 neighbours at a mean 2.10 Å. The host's other largest moves are O by 0.35 Å, O by 0.35 Å and O by 0.34 Å. The largest moments, in μB, are 0.85 on Ti.", "nearest_atoms_Å": ["B -1.29 -0.27 -1.28", "Ti 1.29 0.27 1.28", "O -0.83 0.18 -2.52", "O -2.53 0.18 -0.83", "O -0.83 -1.52 -0.82", "O 1.48 0.26 -0.67", "O -0.73 0.26 1.48", "O 1.34 2.36 1.34", "O 1.31 -1.83 1.31", "O 1.35 0.26 3.39", "O 3.44 0.26 1.35"]}, "Bader_charges_and_volumes_in_HSE06": "B +2.40 e and 1.6 Å³; Ti +2.02 e and 7.9 Å³", "elastic_dipole_eV": {"HSE06": [5.8, 7.3, 4.5, 2.1, 2.0, 2.1], "DD-r²SCAN": [6.1, 7.5, 4.7, 2.2, 2.0, 2.2], "r²SCAN": [5.8, 7.4, 4.7, 2.1, 1.9, 2.1]}, "relaxation_volume_Å3": {"HSE06": 5.6, "DD-r²SCAN": 5.4, "r²SCAN": 5.8}, "relaxation_volume_with_the_Fermi_level_at_the_conduction_band_Å3": {"HSE06": 26.3, "DD-r²SCAN": 26.1, "r²SCAN": 25.4}, "slopes_of_the_formation_energy": {"meV_per_%_of_biaxial_strain": {"(0 0 1)": {"HSE06": -102, "DD-r²SCAN": -108, "r²SCAN": -104}, "(0 1 0)": {"HSE06": -57, "DD-r²SCAN": -62, "r²SCAN": -60}, "(1 0 0)": {"HSE06": -81, "DD-r²SCAN": -85, "r²SCAN": -86}}, "meV_per_%_of_strain_under_uniaxial_stress": {"[1 1 0]": {"HSE06": -71, "DD-r²SCAN": -74, "r²SCAN": -72}, "[1 -1 0]": {"HSE06": -26, "DD-r²SCAN": -27, "r²SCAN": -27}, "[1 0 -1]": {"HSE06": -6, "DD-r²SCAN": -8, "r²SCAN": -9}, "[0 1 1]": {"HSE06": -60, "DD-r²SCAN": -63, "r²SCAN": -62}, "[1 0 1]": {"HSE06": -48, "DD-r²SCAN": -50, "r²SCAN": -48}, "[0 1 -1]": {"HSE06": -17, "DD-r²SCAN": -17, "r²SCAN": -19}}}}, {"charge": 1, "net_spin_μB": 2, "structure_in_HSE06": {"point_group_within_0.04_Å": "1", "in_words": "One B has 3 O at 1.39 to 1.40 Å, and lies 0.93 Å from a site of Mg, which in the perfect crystal has 6 neighbours at a mean 2.10 Å. One Ti has 6 O at 2.08 to 2.25 Å and 8 Mg at 2.91 to 3.01 Å, and lies on a site of Mg, which in the perfect crystal has 6 neighbours at a mean 2.10 Å. The host's other largest moves are O by 0.42 Å and O by 0.33 Å. The largest moments, in μB, are 1.58 on Ti.", "nearest_atoms_Å": ["B -0.27 -0.79 -1.32", "Ti 0.27 0.79 1.32", "O 0.19 0.45 -0.90", "O 0.17 -1.23 -2.57", "O -1.52 -1.21 -0.85", "O 0.27 -1.29 1.48", "O 2.40 0.83 1.35", "O -1.86 0.83 1.33", "O 0.27 2.97 1.35", "O 0.28 0.86 3.52", "Mg -1.92 0.93 -0.74", "Mg -1.77 -1.29 1.41", "Mg 2.35 -1.29 1.31", "Mg 2.42 0.76 -0.74", "Mg 0.28 -1.27 3.49", "Mg -1.82 0.84 3.48", "Mg 2.37 0.83 3.46", "Mg 2.38 2.93 1.36"]}, "Bader_charges_and_volumes_in_HSE06": "B +2.40 e and 1.6 Å³; Ti +1.52 e and 9.8 Å³", "elastic_dipole_eV": {"HSE06": [6.9, 7.5, 6.7, -0.2, 3.0, -1.5], "DD-r²SCAN": [7.4, 8.0, 7.4, -0.7, 3.0, -1.6], "r²SCAN": [6.7, 7.4, 6.4, 0.4, 3.2, -1.4]}, "relaxation_volume_Å3": {"HSE06": 6.8, "DD-r²SCAN": 6.7, "r²SCAN": 6.6}, "relaxation_volume_with_the_Fermi_level_at_the_conduction_band_Å3": {"HSE06": 17.1, "DD-r²SCAN": 17.1, "r²SCAN": 16.4}, "slopes_of_the_formation_energy": {"meV_per_%_of_biaxial_strain": {"(0 0 1)": {"HSE06": -101, "DD-r²SCAN": -110, "r²SCAN": -102}, "(0 1 0)": {"HSE06": -88, "DD-r²SCAN": -100, "r²SCAN": -85}, "(1 0 0)": {"HSE06": -98, "DD-r²SCAN": -109, "r²SCAN": -98}}, "meV_per_%_of_strain_under_uniaxial_stress": {"[1 1 0]": {"HSE06": -33, "DD-r²SCAN": -34, "r²SCAN": -34}, "[1 -1 0]": {"HSE06": -64, "DD-r²SCAN": -69, "r²SCAN": -63}, "[1 0 -1]": {"HSE06": -10, "DD-r²SCAN": -15, "r²SCAN": -7}, "[0 1 1]": {"HSE06": -45, "DD-r²SCAN": -44, "r²SCAN": -51}, "[1 0 1]": {"HSE06": -74, "DD-r²SCAN": -79, "r²SCAN": -74}, "[0 1 -1]": {"HSE06": -49, "DD-r²SCAN": -58, "r²SCAN": -42}}}}], "levels": [{"transition": "(+3/+2)", "above_the_valence_band_eV": {"HSE06": 3.03, "DD-r²SCAN": 3.8, "r²SCAN": 2.55}, "growth_of_its_distance_from_the_valence_band_meV_per_GPa": {"HSE06": -7, "DD-r²SCAN": -5, "r²SCAN": -8}, "growth_of_its_distance_from_the_conduction_band_meV_per_GPa": {"HSE06": 71, "DD-r²SCAN": 69, "r²SCAN": 69}}, {"transition": "(+2/+1)", "above_the_valence_band_eV": {"HSE06": 4.89, "DD-r²SCAN": 5.92, "r²SCAN": 4.14}, "growth_of_its_distance_from_the_valence_band_meV_per_GPa": {"HSE06": 7, "DD-r²SCAN": 8, "r²SCAN": 5}, "growth_of_its_distance_from_the_conduction_band_meV_per_GPa": {"HSE06": 57, "DD-r²SCAN": 56, "r²SCAN": 56}}], "agreement_of_the_methods": "Each of the defect's volumes and slopes has 3 methods. Of the 34 that aren't close to zero, they agree on every sign, and their range is a median 7% of the largest size. They agree on the order of the charges' volumes.", "series_in_HSE06": {"hydrostatic_pressure": {"volume_change_%": [-1.5, 0.0, 1.5], "pressure_GPa": [2.59, 0.0, -2.42], "band_gap_eV": [6.718, 6.554, 6.395], "charge_+3": {"change_in_formation_energy_meV": [98, 0, -102], "the_same_at_the_conduction_band_meV": [589, 0, -580], "mean_distance_from_Ti_to_its_6_nearest_O_Å": [1.979, 1.985, 1.991], "mean_distance_from_B_to_its_3_nearest_O_Å": [1.397, 1.397, 1.398]}, "charge_+2": {"change_in_formation_energy_meV": [85, 0, -87], "the_same_at_the_conduction_band_meV": [412, 0, -406], "mean_distance_from_B_to_its_3_nearest_O_Å": [1.398, 1.398, 1.399], "mean_distance_from_Ti_to_its_6_nearest_O_Å": [2.064, 2.072, 2.08]}, "charge_+1": {"change_in_formation_energy_meV": [104, 0, -107], "the_same_at_the_conduction_band_meV": [267, 0, -267], "mean_distance_from_B_to_its_3_nearest_O_Å": [1.396, 1.396, 1.396], "mean_distance_from_Ti_to_its_6_nearest_O_Å": [2.151, 2.162, 2.173]}, "(+3/+2)_above_the_valence_band_eV": [3.017, 3.031, 3.045], "(+2/+1)_above_the_valence_band_eV": [4.912, 4.892, 4.872]}, "biaxial_strain_on_(0 0 1)_unless_another_is_named": {"strain_%": [-2.0, -1.0, 0.0, 1.0, 2.0], "stress_GPa": [-7.76, -3.63, 0.0, 3.2, 6.02], "volume_change_per_unit_strain": 1.36, "band_gap_eV": [6.792, 6.671, 6.554, 6.392, 6.232], "rise_of_the_valence_top_beyond_its_mean_slope_meV": [51, 29, 0, 15, 28], "charge_+3": {"plane": ["(0 1 0)", "(0 1 0)", null, "(0 0 1)", "(0 0 1)"], "change_in_formation_energy_meV": [242, 141, 0, -65, -154], "the_same_at_the_conduction_band_meV": [955, 491, 0, -552, -1121], "mean_distance_from_Ti_to_its_6_nearest_O_Å": [1.974, 1.98, 1.985, 1.99, 1.995], "mean_distance_from_B_to_its_3_nearest_O_Å": [1.395, 1.396, 1.397, 1.398, 1.398]}, "charge_+2": {"plane": ["(0 1 0)", "(0 1 0)", null, "(0 0 1)", "(0 0 1)"], "change_in_formation_energy_meV": [187, 106, 0, -78, -172], "the_same_at_the_conduction_band_meV": [662, 339, 0, -403, -817], "mean_distance_from_B_to_its_3_nearest_O_Å": [1.397, 1.398, 1.398, 1.398, 1.399], "mean_distance_from_Ti_to_its_6_nearest_O_Å": [2.058, 2.065, 2.072, 2.08, 2.087]}, "charge_+1": {"plane": ["(0 1 0)", "(0 1 0)", null, "(0 0 1)", "(0 0 1)"], "change_in_formation_energy_meV": [201, 111, 0, -92, -196], "the_same_at_the_conduction_band_meV": [439, 228, 0, -254, -519], "mean_distance_from_B_to_its_3_nearest_O_Å": [1.395, 1.396, 1.396, 1.396, 1.396], "mean_distance_from_Ti_to_its_6_nearest_O_Å": [2.141, 2.152, 2.162, 2.171, 2.179]}, "(+3/+2)_above_the_valence_band_eV": [2.976, 2.996, 3.031, 3.017, 3.013], "(+2/+1)_above_the_valence_band_eV": [4.907, 4.897, 4.892, 4.879, 4.868]}, "uniaxial_stress_along_[1 1 0]_unless_another_is_named": {"strain_%": [-1.0, 0.0, 1.0], "stress_GPa": [-3.36, 0.0, 3.15], "volume_change_per_unit_strain": 0.65, "band_gap_eV": [6.59, 6.554, 6.438], "rise_of_the_valence_top_beyond_its_mean_slope_meV": [33, 0, 45], "charge_+3": {"direction": ["[1 0 1]", null, "[1 -1 0]"], "change_in_formation_energy_meV": [95, 0, 67], "the_same_at_the_conduction_band_meV": [202, 0, -282], "mean_distance_from_Ti_to_its_6_nearest_O_Å": [1.982, 1.985, 1.988], "mean_distance_from_B_to_its_3_nearest_O_Å": [1.396, 1.397, 1.397]}, "charge_+2": {"direction": ["[1 0 -1]", null, "[1 1 0]"], "change_in_formation_energy_meV": [67, 0, 17], "the_same_at_the_conduction_band_meV": [139, 0, -216], "mean_distance_from_B_to_its_3_nearest_O_Å": [1.398, 1.398, 1.398], "mean_distance_from_Ti_to_its_6_nearest_O_Å": [2.068, 2.072, 2.076]}, "charge_+1": {"direction": ["[1 0 -1]", null, "[1 0 1]"], "change_in_formation_energy_meV": [38, 0, -32], "the_same_at_the_conduction_band_meV": [74, 0, -149], "mean_distance_from_B_to_its_3_nearest_O_Å": [1.395, 1.396, 1.396], "mean_distance_from_Ti_to_its_6_nearest_O_Å": [2.158, 2.162, 2.168]}, "(+3/+2)_above_the_valence_band_eV": [3.003, 3.031, 2.981], "(+2/+1)_above_the_valence_band_eV": [4.863, 4.892, 4.843]}}, "run_times": ["HSE06 relaxation and search for lower states of the perfect supercell, in the DFT code (160 atoms): 27 s on one H100.", "HSE06 relaxation and search for lower states, in the DFT code, 3 runs (160 atoms): 27 to 52 s each on one H100.", "HSE06 relaxations and searches for lower states under strain of the perfect supercell, in the DFT code (160 atoms): 40 s on one H100.", "HSE06 relaxations and searches for lower states under strain of the perfect supercell, in the DFT code, 6 runs (160 atoms): 38 to 82 s each on one H200.", "HSE06 relaxations and searches for lower states under strain, in the DFT code, 3 runs (160 atoms): 169 to 298 s each on one H100.", "DD-r²SCAN relaxation and search for lower states of the perfect supercell, in the DFT code (160 atoms): 33 s on one H200.", "DD-r²SCAN relaxation and search for lower states, in the DFT code, 3 runs (160 atoms): 43 to 81 s each on one H100.", "r²SCAN relaxation and search for lower states of the perfect supercell, in the DFT code (160 atoms): 104 s on 8 vCPUs (AMD EPYC).", "r²SCAN relaxation and search for lower states, in the DFT code, 3 runs (160 atoms): 219 to 579 s each on 8 vCPUs (AMD EPYC 9755)."]}